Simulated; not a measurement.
{"material": "I-4 Ni₃P(110) on F-43m TaRuSb(110)", "family": "metals on semiconductors and insulators", "design": {"substrate": "TaRuSb", "film": "Ni3P", "fit": 1}, "method": "One abrupt interface between two stoichiometric slabs in vacuum, at 0 K, with the film strained to the substrate. Indices are on the axes of each space group's standard setting. Each crystal was relaxed beforehand in r²SCAN+rVV10 in VASP. The learned potential PET-MAD ranked its faces and endings, and with D3 chose the arrangement, and but for magnetic metals and some other magnets set the film's thinning and inner displacements and each slab's far face, which DFT holds as they are. r²SCAN+rVV10 in our DFT code (PAW, 480 eV, dipole correction) relaxed up to 6 Å on each side of the interface, and the same atoms of each slab alone, for up to three pairs of endings. The values are those of the pair with the highest work of separation less the cost of its two cuts, which is the potential's less what the bare slabs gain in DFT. Band edges are those of the unstrained bulk crystals in HSE06, plus any spin–orbit shift from r²SCAN in VASP, lined up by the atoms' potentials in each slab's middle, and followed to the interface along any field there.", "check_against_measurements": {"summary": "The barriers were compared with published measurements on 249 pairs, whatever face was measured and with a pair's two barriers related by its measured gap, and were 0.45 eV off for electrons and 0.53 for holes (root mean square), with the largest misses on wide gaps. Their differences between two substrates under one metal beat predicting none, though for electrons only narrowly without the gaps of over 5 eV, but those between two metals on one substrate didn't: they were 0.44 eV off against 0.38, though 70% of those measured at 0.2 eV or more had the right sign. The works were compared with those of 62 pairs, mostly from liquid drops on ceramics or glass and then raised by 28% (the median by which the solid metals' calculated surface energies exceed their liquids' measured surface tensions), and were 0.76 J/m² too high on average, most of all on nitrides, SiC and diamond, and their differences were worse than predicting none (1.04 against 0.54 J/m²). The dipole is unchecked. Where two metals' barriers were calculated to differ by 0.65 eV or more, the measured difference was typically a third of that, so a ranking of metals is the calculation's, and may not hold in real contacts. The 25 electron barriers that were calculated at 0.6 eV or less, with 1.5 eV or more for holes, were 0.5 eV too low on average. About a fifth of the library was added after this comparison: most of its magnets, ordered alloys and semimetals, every crystal of over 24 atoms, and those with Pr, Nd or a noble gas. Eleven electron barriers with those metals, seven of them Cr's, were then 0.77 eV off, or 0.43 without Cr on BN, which was 2.2 eV too low. Three more were stopped unfinished.", "properties": {"electron barrier": {"bar": "missed, with an error in a change of substrate of 0.63 eV, against a bar of 0.40 and 1.31 for predicting no change", "least_change_taken_as_resolved": "0.65 eV"}, "hole barrier": {"bar": "missed, with an error in a change of substrate of 0.80 eV, against a bar of 0.40 and 1.71 for predicting no change", "least_change_taken_as_resolved": "0.8 eV"}}, "failed": {"a barrier's change between two metals on one substrate": "an error of 0.44 eV, against a bar of 0.40 and 0.38 for predicting no change", "work of separation": "an error in a change of 1.04 J/m², against a bar of 0.45 and 0.54 for predicting no change"}}, "known_limit": "Against measurements of liquid metals on crystals with a gap, this method's works of separation did worse than predicting no change. They are those of ideal, clean faces, and can be many times the measured ones, above all on diamond, SiC and nitrides. Our DFT code often warns that a k-mesh, which is shifted off Γ, lacks the crystal's symmetry. For 107 bulk crystals with that warning, the HSE06 gaps were within 0.1 eV of VASP's. Its effect on the slabs is untested.", "warnings": ["Nothing tests how far the two crystals would react in time, or whether this interface could be grown. Other faces, endings or oxygen contents can give very different values."], "caution": "Some of these results are doubtful; see the notes after them.", "substrate": {"formula": "TaRuSb", "space_group": "F-43m", "lattice_lengths_A": [6.141, 6.141, 6.141], "face": "(110)", "cells_in_the_ending": 1, "outer_planes_before_relaxing": "TaRuSb, TaRuSb at 2.2 Å", "on_the_relaxed_bare_face": "each element's outermost atom lies at a depth of 0.0 Å for Sb, 0.4 Å for Ru and 0.4 Å for Ta", "hse06_gap_eV": 1.25, "r2scan_rvv10_gap_without_spin_orbit_coupling_eV": 0.86, "spin_orbit_coupling_included": true, "bare_ionisation_energy_eV": 4.77, "bare_electron_affinity_eV": 3.52}, "film": {"formula": "Ni3P", "space_group": "I-4", "lattice_lengths_A": [8.844, 8.844, 4.317], "face": "(110)", "cells_in_the_ending": 1, "outer_planes_before_relaxing": "Ni₂, NiP at 0.4 Å, P at 1.0 Å, Ni at 1.3 Å", "on_the_relaxed_bare_face": "each element's outermost atom lies at a depth of 0.0 Å for Ni and 0.2 Å for P", "note": "The lattice lengths are the unstrained crystal's, and the bare levels the strained film's.", "bare_work_function_eV": 4.88}, "fit": "2 cells of Ni₃P(110) on 2 of TaRuSb(110), with [001] along [1-10], in 53.3 Å² and 130 atoms; the film is strained by +0.6% and −1.8% in the plane and +0.8% along its normal", "values": {"electron_barrier_eV": 0.53, "hole_barrier_eV": 0.72, "work_of_separation_J_per_m2": 2.92, "shortest_distance_across_A": 2.39, "interface_dipole_eV": 0.84}, "standard_errors": {}, "definitions": {"electron_barrier_eV": "The substrate's conduction edge less the Fermi level.", "hole_barrier_eV": "The Fermi level less the substrate's valence edge.", "work_of_separation_J_per_m2": "The energy to part the interface into two relaxed slabs, with the film still strained.", "shortest_distance_across_A": "The shortest distance between an atom of the substrate and one of the film.", "interface_dipole_eV": "How far joining raises the film's levels against the substrate's, from where a common vacuum level puts them."}, "search": ["the learned potential PET-MAD, with D3's dispersion, relaxed 32 placings, and has a work of separation of 3.09 J/m² for this one", "TaRuSb ends, before relaxing and in one cell of its face, in TaRuSb, TaRuSb at 2.2 Å", "Ni₃P ends, before relaxing and in one cell of its face, in Ni₂, NiP at 0.4 Å, P at 1.0 Å, Ni at 1.3 Å"], "other_endings": [], "bonding": "shortest distance across 2.39 Å (Ni–Sb, the film's atom first); contacts within 1.17 times their covalent radii and 0.7 Å of both atoms' shortest: Ni–Sb 7.5 per nm² at 2.39–2.87 Å, Ni–Ta 7.5 per nm² at 2.44–2.89 Å, Ni–Ru 9.4 per nm² at 2.52–3.09 Å, P–Ru 3.8 per nm² at 2.58–2.66 Å, P–Ta 3.8 per nm² at 2.64–2.68 Å", "structure": {"cell_A": [[4.342, 0.0, 0.0], [0.0, 12.281, 0.0], [0.0, 0.0, 48.0]], "symbols": "Ta Ru Sb Ta Ru Sb Ta Ru Sb Ta Ru Sb Ta Ru Sb Ta Ru Sb Ta Ru Sb Ta Ru Sb Ta Ru Sb Ta Ru Sb Ta Ru Sb Ta Ru Sb Ta Ru Sb Ta Ru Sb Ta Ru Sb Ta Ru Sb Ta Ru Sb Ta Ru Sb Ta Ru Sb Ta Ru Sb Ta Ru Sb Ta Ru Sb Ni Ni P Ni P Ni Ni Ni Ni Ni Ni P Ni P Ni Ni Ni Ni P Ni P Ni Ni Ni Ni Ni Ni P Ni P Ni Ni Ni Ni P Ni P Ni Ni Ni Ni Ni Ni P Ni P Ni Ni Ni Ni P Ni P Ni Ni Ni Ni Ni Ni P Ni P Ni Ni", "substrate_atoms": 66, "positions_from_the_learned_potential_A": [[0.0, 12.28, 6.88], [2.18, 4.65, 6.88], [0.0, 2.97, 6.57], [2.17, 3.09, 8.85], [4.34, 1.5, 8.92], [2.17, 0.02, 8.98], [0.0, 12.27, 11.11], [2.17, 4.61, 11.1], [0.0, 3.07, 11.06], [2.17, 3.07, 13.25], [0.0, 1.54, 13.25], [2.17, 0.0, 13.25], [0.0, 0.0, 15.42], [2.17, 4.61, 15.42], [0.0, 3.07, 15.42], [2.17, 3.07, 17.59], [0.0, 1.54, 17.59], [2.17, 0.0, 17.59], [0.0, 0.0, 19.76], [2.17, 4.61, 19.76], [0.0, 3.07, 19.76], [2.17, 3.07, 21.93], [0.0, 1.54, 21.93], [2.17, 0.0, 21.93], [0.0, 12.27, 24.06], [2.16, 4.62, 24.12], [4.32, 3.11, 24.06], [2.11, 3.09, 26.24], [4.32, 1.54, 26.15], [2.15, 0.01, 26.19], [4.34, 12.24, 28.28], [2.06, 4.65, 28.55], [4.19, 2.96, 28.31], [0.0, 6.14, 6.88], [2.18, 10.79, 6.88], [0.0, 9.11, 6.57], [2.17, 9.23, 8.85], [4.34, 7.64, 8.92], [2.17, 6.16, 8.98], [0.0, 6.13, 11.11], [2.17, 10.75, 11.1], [0.0, 9.21, 11.06], [2.17, 9.21, 13.25], [0.0, 7.68, 13.25], [2.17, 6.14, 13.25], [0.0, 6.14, 15.42], [2.17, 10.75, 15.42], [0.0, 9.21, 15.42], [2.17, 9.21, 17.59], [0.0, 7.68, 17.59], [2.17, 6.14, 17.59], [0.0, 6.14, 19.76], [2.17, 10.75, 19.76], [0.0, 9.21, 19.76], [2.17, 9.21, 21.93], [0.0, 7.68, 21.93], [2.17, 6.14, 21.93], [0.0, 6.16, 24.11], [2.18, 10.73, 24.08], [0.02, 9.21, 24.11], [2.23, 9.22, 26.29], [0.03, 7.67, 26.27], [2.19, 6.13, 26.31], [0.02, 6.1, 28.38], [2.29, 10.82, 28.38], [0.15, 9.15, 28.5], [3.25, 8.1, 41.43], [4.24, 10.46, 41.35], [1.08, 8.7, 41.26], [3.14, 0.41, 41.11], [1.0, 12.19, 40.76], [2.16, 10.36, 40.31], [2.1, 7.84, 39.34], [4.24, 9.06, 39.28], [4.23, 11.42, 38.94], [2.07, 0.33, 38.82], [2.14, 10.04, 37.92], [0.91, 8.18, 37.6], [3.07, 7.8, 37.02], [1.08, 11.7, 37.05], [4.24, 9.92, 36.69], [3.27, 0.0, 36.64], [1.07, 8.18, 35.32], [2.08, 10.55, 35.33], [3.23, 8.76, 34.95], [0.91, 0.4, 34.93], [3.1, 0.0, 34.34], [4.31, 10.44, 34.12], [4.19, 7.82, 33.17], [1.97, 9.06, 33.12], [2.05, 11.39, 32.69], [4.28, 0.31, 32.53], [4.17, 9.96, 31.81], [2.94, 8.15, 31.36], [0.66, 7.74, 30.59], [3.27, 11.58, 30.69], [1.9, 9.86, 30.66], [1.18, 0.02, 30.43], [1.08, 1.96, 41.43], [2.07, 4.32, 41.35], [3.25, 2.56, 41.26], [0.97, 6.55, 41.11], [3.17, 6.05, 40.76], [4.33, 4.22, 40.31], [4.27, 1.7, 39.34], [2.07, 2.92, 39.28], [2.06, 5.28, 38.94], [4.24, 6.47, 38.82], [4.31, 3.9, 37.92], [3.09, 2.04, 37.6], [0.9, 1.65, 37.02], [3.25, 5.56, 37.05], [2.07, 3.78, 36.69], [1.1, 6.14, 36.64], [3.28, 2.05, 35.31], [4.23, 4.39, 35.31], [1.1, 2.62, 34.92], [3.01, 6.5, 34.95], [0.86, 6.12, 34.37], [2.12, 4.29, 34.0], [2.15, 1.69, 33.13], [4.28, 2.88, 33.02], [4.16, 5.24, 32.69], [1.98, 6.52, 32.57], [2.19, 3.85, 31.62], [1.06, 2.02, 31.29], [3.32, 1.5, 30.52], [1.07, 5.57, 30.78], [4.3, 3.79, 30.56], [3.14, 6.14, 30.48]], "relaxed_positions_A": [[0.0, 12.28, 6.88], [2.18, 4.65, 6.88], [0.0, 2.97, 6.57], [2.17, 3.09, 8.85], [4.34, 1.5, 8.92], [2.17, 0.02, 8.98], [0.0, 12.27, 11.11], [2.17, 4.61, 11.1], [0.0, 3.07, 11.06], [2.17, 3.07, 13.25], [0.0, 1.54, 13.25], [2.17, 0.0, 13.25], [0.0, 0.0, 15.42], [2.17, 4.61, 15.42], [0.0, 3.07, 15.42], [2.17, 3.07, 17.59], [0.0, 1.54, 17.59], [2.17, 0.0, 17.59], [0.0, 0.0, 19.76], [2.17, 4.61, 19.76], [0.0, 3.07, 19.76], [2.17, 3.07, 21.93], [0.0, 1.54, 21.93], [2.17, 0.0, 21.93], [0.0, 12.27, 24.07], [2.16, 4.63, 24.13], [4.33, 3.1, 24.07], [2.13, 3.09, 26.27], [4.33, 1.53, 26.17], [2.16, 0.01, 26.21], [4.34, 12.26, 28.33], [2.09, 4.64, 28.56], [4.22, 2.95, 28.33], [0.0, 6.14, 6.88], [2.18, 10.79, 6.88], [0.0, 9.11, 6.57], [2.17, 9.23, 8.85], [4.34, 7.64, 8.92], [2.17, 6.16, 8.98], [0.0, 6.13, 11.11], [2.17, 10.75, 11.1], [0.0, 9.21, 11.06], [2.17, 9.21, 13.25], [0.0, 7.68, 13.25], [2.17, 6.14, 13.25], [0.0, 6.14, 15.42], [2.17, 10.75, 15.42], [0.0, 9.21, 15.42], [2.17, 9.21, 17.59], [0.0, 7.68, 17.59], [2.17, 6.14, 17.59], [0.0, 6.14, 19.76], [2.17, 10.75, 19.76], [0.0, 9.21, 19.76], [2.17, 9.21, 21.93], [0.0, 7.68, 21.93], [2.17, 6.14, 21.93], [0.01, 6.16, 24.12], [2.19, 10.73, 24.09], [0.02, 9.2, 24.11], [2.23, 9.23, 26.31], [0.04, 7.68, 26.29], [2.2, 6.13, 26.32], [0.04, 6.09, 28.42], [2.29, 10.84, 28.42], [0.16, 9.17, 28.52], [3.22, 8.11, 41.49], [4.22, 10.46, 41.41], [1.06, 8.7, 41.31], [3.12, 0.41, 41.17], [0.97, 12.19, 40.82], [2.13, 10.36, 40.37], [2.07, 7.84, 39.39], [4.21, 9.06, 39.33], [4.21, 11.43, 39.0], [2.04, 0.33, 38.87], [2.11, 10.04, 37.98], [0.89, 8.19, 37.66], [3.05, 7.8, 37.07], [1.05, 11.71, 37.1], [4.21, 9.92, 36.74], [3.24, 0.01, 36.7], [1.05, 8.19, 35.36], [2.06, 10.57, 35.37], [3.21, 8.76, 35.0], [0.9, 0.41, 34.96], [3.1, 0.01, 34.39], [4.29, 10.45, 34.15], [4.18, 7.83, 33.21], [1.97, 9.07, 33.16], [2.05, 11.39, 32.73], [4.26, 0.32, 32.56], [4.16, 9.99, 31.85], [2.95, 8.15, 31.41], [0.67, 7.74, 30.61], [3.27, 11.58, 30.69], [1.89, 9.85, 30.7], [1.17, 0.01, 30.49], [1.05, 1.97, 41.49], [2.05, 4.32, 41.41], [3.23, 2.56, 41.31], [0.95, 6.55, 41.17], [3.14, 6.05, 40.82], [4.3, 4.22, 40.37], [4.24, 1.7, 39.39], [2.04, 2.92, 39.33], [2.04, 5.29, 39.0], [4.22, 6.47, 38.87], [4.29, 3.9, 37.98], [3.06, 2.04, 37.66], [0.88, 1.66, 37.07], [3.22, 5.57, 37.1], [2.04, 3.78, 36.74], [1.07, 6.15, 36.7], [3.25, 2.05, 35.34], [4.21, 4.4, 35.35], [1.07, 2.63, 34.95], [3.0, 6.51, 34.99], [0.86, 6.12, 34.41], [2.11, 4.28, 34.04], [2.12, 1.69, 33.15], [4.25, 2.89, 33.05], [4.14, 5.26, 32.72], [1.98, 6.52, 32.6], [2.15, 3.87, 31.65], [1.03, 2.03, 31.3], [3.29, 1.5, 30.55], [1.02, 5.57, 30.81], [4.24, 3.8, 30.57], [3.09, 6.17, 30.49]], "largest_force_eV_per_A": 0.017}, "notes_on_the_results": {"warnings": ["The slab of TaRuSb carries a field, by which its levels are put 0.16 eV lower at the interface than in its middle. The values are less sure for that.", "Alone, the slab of TaRuSb has states deep in its gap, as a face that isn't fully reconstructed does. Its bare levels, the dipole and the work may therefore be far from a real surface's, and so may the line-up where the crystals hardly bond."]}, "run_times": ["structure search with the learned potential PET-MAD and D3 (130 atoms): 168 s on 16 vCPUs (Intel Xeon).", "r²SCAN+rVV10 potentials and edges of a bulk crystal in our DFT code (3 atoms): 5 s on 16 vCPUs (AMD EPYC).", "HSE06 band edges of a bulk crystal in our DFT code (3 atoms): 8 s on 16 vCPUs (AMD EPYC).", "r²SCAN+rVV10 relaxation of a slab in our DFT code, 3 runs (64 to 130 atoms): 142 to 585 s each on 16 vCPUs (AMD EPYC, Intel Xeon).", "r²SCAN+rVV10 single point of a slab in our DFT code (130 atoms): 323 s on 60 vCPUs (Intel Xeon).", "r²SCAN+rVV10 single point of a slab in our DFT code, 2 runs (64 to 66 atoms): 130 to 260 s each on 16 vCPUs (Intel Xeon)."]}